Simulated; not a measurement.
{"series": "Ordered monolayers: R–COOH → RCOO* + ½ H₂; bare Rh(111); 5.36 molecules per nm²", "what_changes": "the tail", "about": "These values are gathered from the members' own records, and the series may have further members that aren't given here. A pair of members is compared in the methods that have both. The methods disagree on it if two put it in opposite orders, each by more than any stated margin, and it's otherwise too close to tell if one is within that margin. Signs are counted likewise. A percentage is null where the mean size is within the margin. Agreement between methods doesn't show that they're right.", "quantities": [{"quantity": "the energy of the equation, per molecule, in eV", "methods_and_checks": ["Plane-wave PAW DFT in VASP 6.6.1, at 0 K with no vibrations. rev-vdW-DF2 relaxed the structures, and r²SCAN+rVV10, optB88-vdW and BEEF-vdW are single points on those. These calculations missed our marks against measured monolayers, as their changes of work function are off by 69 to 87%, mostly too negative, and their energies are unchecked. A second, harder search of 55 random layers found a packing over 0.1 eV lower for 3 of them, by up to 0.3 eV (16%). It moved their changes of work function, which depend strongly on the packing, by about 0.14 eV (12%) on average, and by up to 1.6 eV."], "members": [{"member": "R = ethyl", "rev-vdW-DF2": -1.0, "r²SCAN+rVV10": -1.23, "optB88-vdW": -1.18, "BEEF-vdW": -0.58}, {"member": "R = butyl", "rev-vdW-DF2": -1.09, "r²SCAN+rVV10": -1.28, "optB88-vdW": -1.33, "BEEF-vdW": -0.71}, {"member": "R = octyl", "rev-vdW-DF2": -1.41, "r²SCAN+rVV10": -1.59, "optB88-vdW": -1.79, "BEEF-vdW": -1.07}, {"member": "R = 11-aminoundecyl", "rev-vdW-DF2": -1.75, "r²SCAN+rVV10": -1.93, "optB88-vdW": -2.25, "BEEF-vdW": -1.4}, {"member": "R = 11-hydroxyundecyl", "rev-vdW-DF2": -1.71, "r²SCAN+rVV10": -1.88, "optB88-vdW": -2.2, "BEEF-vdW": -1.3}, {"member": "R = undec-10-enyl", "rev-vdW-DF2": -1.61, "r²SCAN+rVV10": -1.79, "optB88-vdW": -2.08, "BEEF-vdW": -1.25}, {"member": "R = undecyl", "rev-vdW-DF2": -1.65, "r²SCAN+rVV10": -1.83, "optB88-vdW": -2.13, "BEEF-vdW": -1.31}], "agreement": {"margin": 0.1, "all methods": {"on_each_member's_sign": {"agree": 7, "disagree": 0}, "on_each_pair's_order": {"agree": 15, "disagree": 0, "too_close_to_tell": 6}}, "r²SCAN+rVV10 against rev-vdW-DF2": {"on_each_member's_sign": {"agree": 7, "disagree": 0}, "on_each_pair's_order": {"agree": 15, "disagree": 0, "too_close_to_tell": 6}, "mean_difference": -0.187, "mean_absolute_difference_as_percent_of_the_mean_size": 12.8, "mean_absolute_difference_in_changes_between_members_as_percent_of_their_mean_size": 5.4}, "optB88-vdW against rev-vdW-DF2": {"on_each_member's_sign": {"agree": 7, "disagree": 0}, "on_each_pair's_order": {"agree": 15, "disagree": 0, "too_close_to_tell": 6}, "mean_difference": -0.391, "mean_absolute_difference_as_percent_of_the_mean_size": 26.8, "mean_absolute_difference_in_changes_between_members_as_percent_of_their_mean_size": 41.8}, "BEEF-vdW against rev-vdW-DF2": {"on_each_member's_sign": {"agree": 7, "disagree": 0}, "on_each_pair's_order": {"agree": 15, "disagree": 0, "too_close_to_tell": 6}, "mean_difference": 0.371, "mean_absolute_difference_as_percent_of_the_mean_size": 25.4, "mean_absolute_difference_in_changes_between_members_as_percent_of_their_mean_size": 11.0}}}, {"quantity": "the change of work function, in eV", "methods_and_checks": ["Plane-wave PAW DFT in VASP 6.6.1, at 0 K with no vibrations. rev-vdW-DF2 relaxed the structures, and r²SCAN+rVV10, optB88-vdW and BEEF-vdW are single points on those. These calculations missed our marks against measured monolayers, as their changes of work function are off by 69 to 87%, mostly too negative, and their energies are unchecked. A second, harder search of 55 random layers found a packing over 0.1 eV lower for 3 of them, by up to 0.3 eV (16%). It moved their changes of work function, which depend strongly on the packing, by about 0.14 eV (12%) on average, and by up to 1.6 eV."], "members": [{"member": "R = ethyl", "rev-vdW-DF2": -1.71, "r²SCAN+rVV10": -1.63, "optB88-vdW": -1.65, "BEEF-vdW": -1.51}, {"member": "R = butyl", "rev-vdW-DF2": -1.75, "r²SCAN+rVV10": -1.68, "optB88-vdW": -1.68, "BEEF-vdW": -1.53}, {"member": "R = octyl", "rev-vdW-DF2": -1.78, "r²SCAN+rVV10": -1.71, "optB88-vdW": -1.71, "BEEF-vdW": -1.56}, {"member": "R = 11-aminoundecyl", "rev-vdW-DF2": -2.16, "r²SCAN+rVV10": -2.11, "optB88-vdW": -2.1, "BEEF-vdW": -1.9}, {"member": "R = 11-hydroxyundecyl", "rev-vdW-DF2": -2.11, "r²SCAN+rVV10": -2.05, "optB88-vdW": -2.04, "BEEF-vdW": -1.84}, {"member": "R = undec-10-enyl", "rev-vdW-DF2": -1.4, "r²SCAN+rVV10": -1.31, "optB88-vdW": -1.33, "BEEF-vdW": -1.16}, {"member": "R = undecyl", "rev-vdW-DF2": -1.76, "r²SCAN+rVV10": -1.69, "optB88-vdW": -1.71, "BEEF-vdW": -1.54}], "agreement": {"margin": 0.3, "all methods": {"on_each_member's_sign": {"agree": 7, "disagree": 0}, "on_each_pair's_order": {"agree": 12, "disagree": 0, "too_close_to_tell": 9}}, "r²SCAN+rVV10 against rev-vdW-DF2": {"on_each_member's_sign": {"agree": 7, "disagree": 0}, "on_each_pair's_order": {"agree": 14, "disagree": 0, "too_close_to_tell": 7}, "mean_difference": 0.07, "mean_absolute_difference_as_percent_of_the_mean_size": 3.9, "mean_absolute_difference_in_changes_between_members_as_percent_of_their_mean_size": null}, "optB88-vdW against rev-vdW-DF2": {"on_each_member's_sign": {"agree": 7, "disagree": 0}, "on_each_pair's_order": {"agree": 14, "disagree": 0, "too_close_to_tell": 7}, "mean_difference": 0.0643, "mean_absolute_difference_as_percent_of_the_mean_size": 3.6, "mean_absolute_difference_in_changes_between_members_as_percent_of_their_mean_size": null}, "BEEF-vdW against rev-vdW-DF2": {"on_each_member's_sign": {"agree": 7, "disagree": 0}, "on_each_pair's_order": {"agree": 12, "disagree": 0, "too_close_to_tell": 9}, "mean_difference": 0.233, "mean_absolute_difference_as_percent_of_the_mean_size": 12.9, "mean_absolute_difference_in_changes_between_members_as_percent_of_their_mean_size": null}}}]}